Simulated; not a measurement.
{"title": "Sc dissolved in Ti₂AlC", "series": ["Guests in Ti₂AlC, on the Al site", "Guests in Ti₂AlC, on the Ti site", "Sc in conducting carbides, on a metal's site"], "method": "Plane-wave PAW DFT in our DFT code, in a neutral periodic cell of the ideal crystal, of fixed size, at 0 K, with no zero-point energy or spin–orbit coupling. The learned potential PET-OMat-S 1.0 proposed starting structures, and gives none of the values. r²SCAN relaxed them with quicker settings: a 2×2×2 k-mesh, a smearing of 0.2 eV, coarser grids, larger cores for a host's late metals, and plane waves that fade out around 390 eV. r²SCAN's energies are single points at those structures, on a 6×6×5 mesh (interpolated from a coarser one) with that cutoff at 390 eV and a search for lower electronic and magnetic states, and are extrapolated from a smearing of 0.1 eV to none. PBEsol, RPBE and optB86b-vdW gave single points on the coarse mesh, with spin only where r²SCAN has moments and with those structures stretched to each one's own lattice, and take r²SCAN's correction for the mesh.", "definitions": "A solution energy is that of putting one guest atom in the crystal, and is positive where that costs energy. The guest comes from hexagonal close-packed Sc. A removed host atom joins its own pure element (hexagonal close-packed Ti; face-centred cubic Al; diamond), so energies for different sites aren't for one equilibrium. A relaxation volume is by how much the defect would swell the crystal at a fixed shape (which the bulk modulus also assumes), from the cell's pressure. The strain energy is roughly what that swelling would take off the solution energy, and hasn't been taken off.", "known_errors": "These solution energies haven't been checked against measurements. In tests, a final mesh 1.6 times as dense moved 9 solution energies by 0.03 eV on average (0.9% of their size, and 0.06 eV at most). Cells of twice the size moved 15 solution energies by 0.05 eV on average (1.4% of their size, and 0.19 eV at most). VASP in our DFT code's place moved 9 solution energies by 0.01 eV on average (0.3% of their size, and 0.03 eV at most).", "host": {"name": "Ti₂AlC", "structure": "layered MAX phase", "space_group": "P6_3/mmc (194)", "r²SCAN lattice constants, Å": [3.055, 3.055, 13.717], "r²SCAN bulk modulus, GPa": 147, "supercell": "128 sites, at least 12.22 Å from their images", "formation energy, eV per atom": {"r²SCAN": -0.83, "PBEsol": -0.77, "RPBE": -0.74, "optB86b-vdW": -0.77}, "r²SCAN mean Bader charges, e": {"Ti": 1.45, "Al": -0.82, "C": -2.07}}, "sites": {"on the Ti site": {"solution energy, eV": {"against pure Ti": {"r²SCAN": 0.74, "PBEsol": 0.8, "RPBE": 0.74, "optB86b-vdW": 0.7}}, "agreement": "r²SCAN, PBEsol, RPBE and optB86b-vdW put it from 0.70 to 0.80 eV, a spread of 14% of r²SCAN's value.", "in r²SCAN": {"guest's nearest atoms' distances, Å": {"C": [2.23, 2.23, 2.23]}, "guest's Bader charge, e": 1.54, "guest's Bader volume, Å³": 10.1, "guest's moment, μB": 0.0, "relaxation volume, Å³": 6.4, "those distances in the perfect crystal, Å": {"C": [2.1, 2.1, 2.1]}, "guest's distance from the site, Å": 0.13, "largest move of a host atom, Å": 0.15, "strain energy of the fixed cell, eV": 0.01, "atoms around the guest (x y z from it, Å)": "C -1.56 -0.90 1.30; C 0.00 1.81 1.30; C 1.56 -0.90 1.30; Al -1.64 0.95 -2.19; Al 1.64 0.95 -2.19; Al 0.00 -1.90 -2.19; Ti 1.52 0.88 2.42; Ti -1.52 0.88 2.42; Ti 0.00 -1.76 2.42; Ti -3.07 0.00 0.14; Ti -1.53 2.66 0.14; Ti -1.54 -2.66 0.14; Ti 3.07 0.00 0.14; Ti 1.54 -2.66 0.14; Ti 1.53 2.66 0.14"}}, "on the Al site": {"solution energy, eV": {"against pure Al": {"r²SCAN": 1.14, "PBEsol": 1.11, "RPBE": 1.14, "optB86b-vdW": 1.12}}, "agreement": "r²SCAN, PBEsol, RPBE and optB86b-vdW put it from 1.11 to 1.14 eV, a spread of 3% of r²SCAN's value.", "in r²SCAN": {"guest's nearest atoms' distances, Å": {"Ti": [2.93, 2.93, 2.93, 2.93, 2.93, 2.93], "Al": [3.07, 3.07, 3.08, 3.08, 3.08, 3.08]}, "guest's Bader charge, e": 0.84, "guest's Bader volume, Å³": 15.1, "guest's moment, μB": 0.25, "relaxation volume, Å³": 5.5, "those distances in the perfect crystal, Å": {"Ti": [2.89, 2.89, 2.89, 2.89, 2.89, 2.89], "Al": [3.05, 3.05, 3.05, 3.05, 3.05, 3.05]}, "guest's distance from the site, Å": 0.0, "largest move of a host atom, Å": 0.05, "strain energy of the fixed cell, eV": 0.01, "atoms around the guest (x y z from it, Å)": "Ti 1.54 -0.89 -2.33; Ti -1.54 -0.89 -2.33; Ti 1.54 -0.89 2.33; Ti -1.54 -0.89 2.33; Ti 0.00 1.78 -2.33; Ti 0.00 1.78 2.33; Al 3.07 -0.04 0.00; Al -3.07 -0.04 0.00; Al 1.51 2.68 0.00; Al -1.51 2.68 0.00; Al -1.57 -2.65 0.00; Al 1.57 -2.65 0.00"}}}, "run_times": ["r²SCAN relaxation of the perfect supercell, in our DFT code (128 atoms): 74 s on 16 vCPUs (AMD EPYC).", "r²SCAN single points at the full cutoff, on the fine mesh with a search for lower electronic states, and on the coarse mesh, in our DFT code (128 atoms): 352 s on 32 vCPUs (AMD EPYC).", "single points in PBEsol, RPBE, optB86b-vdW, in our DFT code (128 atoms): 175 s on 8 vCPUs (AMD EPYC).", "relaxations of a reference crystal or molecule in each functional, in our DFT code, 10 runs (1 to 8 atoms): 4 to 49 s each on 8 vCPUs (AMD EPYC, Intel Xeon).", "a search for single sites' forms with the learned potential PET-OMat-S 1.0, which only proposes structures, 2 runs (128 atoms): 63 to 74 s each on 4 vCPUs (AMD EPYC).", "r²SCAN relaxations of one site, in our DFT code, 2 runs (128 atoms): 82 to 116 s each on 8 vCPUs (AMD EPYC 9755).", "r²SCAN single points at the full cutoff, on the fine mesh with a search for lower electronic states, and on the coarse mesh, in our DFT code, 2 runs (128 atoms): 30 to 49 s each on one H100.", "single points in PBEsol, RPBE, optB86b-vdW, in our DFT code, 2 runs (128 atoms): 11 to 27 s each on one H100."]}